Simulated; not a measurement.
{"series": "Covers on the 0.70 nm (110) film of Nb (bcc)", "what_changes": "the element on its upper face, at 6.4 atoms per nm²", "about": "These values are gathered from the members' own records, and the series may have further members that aren't given here. A pair of members is compared in the methods that have both. The methods disagree on it if two put it in opposite orders, each by more than any stated margin, and it's otherwise too close to tell if one is within that margin. Signs are counted likewise. A percentage is null where the mean size is within the margin. Agreement between methods doesn't show that they're right.", "quantities": [{"quantity": "the change in the ballistic conductance along [1-1-1], in % of the bare film's", "methods_and_checks": ["Plane-wave DFT in VASP, for perfect, free-standing cuts through the crystal, relaxed in r²SCAN, and scaled to each other method's lattice. The cover has one atom in every 2 repeats of the bare film, or 6.4 per nm². It's perfectly ordered, so it changes the bands but scatters nothing. Its atoms lie 3.3 Å apart, in rows that are 4.7 Å apart and run at 55° to [1-1-1] and 0° to [001]. Sizes are nominal. The ballistic conductance counts the open channels at 300 K, and isn't a resistivity. It hasn't been checked against measurements."], "members": [{"member": "F", "r²SCAN": -27.0, "PBEsol": -28.0, "RPBE": -29.0}, {"member": "H", "r²SCAN": -22.0, "PBEsol": -24.0, "RPBE": -23.0}, {"member": "N", "r²SCAN": -32.0, "PBEsol": -32.0, "RPBE": -33.0}, {"member": "O", "r²SCAN": -33.0, "PBEsol": -35.0, "RPBE": -35.0}], "agreement": {"margin": 3.0, "all methods": {"on_each_member's_sign": {"agree": 4, "disagree": 0}, "on_each_pair's_order": {"agree": 5, "disagree": 0, "too_close_to_tell": 1}}, "PBEsol against r²SCAN": {"on_each_member's_sign": {"agree": 4, "disagree": 0}, "on_each_pair's_order": {"agree": 5, "disagree": 0, "too_close_to_tell": 1}, "mean_difference": -1.25, "mean_absolute_difference_as_percent_of_the_mean_size": 4.4, "mean_absolute_difference_in_changes_between_members_as_percent_of_their_mean_size": 18.4}, "RPBE against r²SCAN": {"on_each_member's_sign": {"agree": 4, "disagree": 0}, "on_each_pair's_order": {"agree": 5, "disagree": 0, "too_close_to_tell": 1}, "mean_difference": -1.5, "mean_absolute_difference_as_percent_of_the_mean_size": 5.3, "mean_absolute_difference_in_changes_between_members_as_percent_of_their_mean_size": 10.5}}}, {"quantity": "the change in the ballistic conductance along [001], in % of the bare film's", "methods_and_checks": ["Plane-wave DFT in VASP, for perfect, free-standing cuts through the crystal, relaxed in r²SCAN, and scaled to each other method's lattice. The cover has one atom in every 2 repeats of the bare film, or 6.4 per nm². It's perfectly ordered, so it changes the bands but scatters nothing. Its atoms lie 3.3 Å apart, in rows that are 4.7 Å apart and run at 55° to [1-1-1] and 0° to [001]. Sizes are nominal. The ballistic conductance counts the open channels at 300 K, and isn't a resistivity. It hasn't been checked against measurements."], "members": [{"member": "F", "r²SCAN": -24.0, "PBEsol": -26.0, "RPBE": -26.0}, {"member": "H", "r²SCAN": -19.0, "PBEsol": -23.0, "RPBE": -22.0}, {"member": "N", "r²SCAN": -31.0, "PBEsol": -35.0, "RPBE": -33.0}, {"member": "O", "r²SCAN": -25.0, "PBEsol": -28.0, "RPBE": -28.0}], "agreement": {"margin": 3.0, "all methods": {"on_each_member's_sign": {"agree": 4, "disagree": 0}, "on_each_pair's_order": {"agree": 4, "disagree": 0, "too_close_to_tell": 2}}, "PBEsol against r²SCAN": {"on_each_member's_sign": {"agree": 4, "disagree": 0}, "on_each_pair's_order": {"agree": 4, "disagree": 0, "too_close_to_tell": 2}, "mean_difference": -3.25, "mean_absolute_difference_as_percent_of_the_mean_size": 13.1, "mean_absolute_difference_in_changes_between_members_as_percent_of_their_mean_size": 18.9}, "RPBE against r²SCAN": {"on_each_member's_sign": {"agree": 4, "disagree": 0}, "on_each_pair's_order": {"agree": 5, "disagree": 0, "too_close_to_tell": 1}, "mean_difference": -2.5, "mean_absolute_difference_as_percent_of_the_mean_size": 10.1, "mean_absolute_difference_in_changes_between_members_as_percent_of_their_mean_size": 10.8}}}]}